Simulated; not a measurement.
{"property": "nucleation of a metal on a surface: a small cluster, flat against heaped", "metal": "Sb", "atoms": 2, "substrate": "bare WC(0001), ending in W", "series": ["Sb clusters on bare WC(0001), ending in W, by the number of atoms", "Clusters of 2 atoms on bare WC(0001), ending in W, by the metal", "Clusters of 2 Sb atoms, by the substrate"], "slab": "The slab was cut from the bulk crystal, with 7 atomic layers, and W outermost on both sides. The lowest 3 are held at the bulk's places. Its cell has 84 atoms.", "method": "Plane-wave PAW DFT, with a dipole correction, a 3×3 k-mesh and 0.15 eV of Gaussian smearing, from which the energies are extrapolated to none. r²SCAN+rVV10 (cutoff 450 eV) chose the structures. RPBE (420 eV) and PBEsol (420 eV) relaxed those again wherever they give a value, with no wider search. All are on r²SCAN+rVV10's lattice. In the DFT code each final energy had a search for lower electronic states with collinear spins, which doesn't try every magnetic order. There is no spin–orbit, zero-point or thermal term, and no vibrations were calculated. The free atom is in each method's lowest state, which needn't be the real atom's.", "search": "The learned potentials PET-MAD-S v1.6.0 and PET-OMat-S v1.0.0 (with D3) and a third one relaxed 350 random, grown and altered starts, and any that split or came within 4.3 Å of its periodic image was dropped. r²SCAN+rVV10 at 450 eV on a 2×2 k-mesh shifted off Γ began to relax 10 of their low structures, and went on with 5, of which 2 had the full settings. A potential also chose some of the relaxations' steps, but every structure here ends on DFT's own forces (at most 0.06 eV/Å, or 0.08 in the other relaxed methods).", "definitions": "A cluster is heaped if an atom sits on top of others, or stands over 1.2 Å above one and clearly further from the slab, so an upright one counts. Any other is called flat, and can be tilted, puckered or even three-dimensional. Either may be a saddle. One under which a bond of the slab has parted counts apart, as reacted. Reactions, alloying and defects weren't searched for. But for their difference, the energies are of the lower of flat and heaped, and a positive binding is a gain.", "known_errors": "This method missed our own marks against measurements. In r²SCAN+rVV10, dimers' binding on metals had a median error of 47% (0.09 eV; always guessing the measured median gives 34%), too strong in 6 of 14, with the right sign in 10 of 11 changes over 0.1 eV. Lone atoms' binding, nearly all on metals, had a median error of 26% (0.53 eV; always guessing the measured median gives 15%), too strong in 21 of 26, with the right sign in 48 of 62 changes over 0.1 eV. Whether the flat cluster of six is the lower gave the observed wetting in 50 of 59 pairs, and wrongly said 'wets' in 9 and 'does not wet' in 0, while guessing that metals alone are wetted gets 50. No nitride, silica or passivated face was among these. A search of twice the effort from another seed, on 25 random pairs of this sort, ended over 0.1 eV lower for 8 of 129 structures and as much higher for 1 (by at most 1.2 eV, or 11% of that one's binding against free atoms). It found 6 forms that the first hadn't, and missed 3. With a denser mesh (and a metal one layer thicker) or a wider sheet, the binding per atom of 12 clusters of four against free atoms moved by at most 0.09 eV (2%). Heaped less flat moved by at most 0.11 eV (10% of its mean size), but for one case whose new search missed the lowest heap, by 2.0 eV.", "energies_eV": {"binding per atom, against lone adatoms": {"r²SCAN+rVV10": -0.04, "RPBE": -0.03, "PBEsol": 0.03}, "binding of the last atom, against a lone adatom": {"r²SCAN+rVV10": -0.08, "RPBE": -0.05, "PBEsol": 0.06}, "binding per atom, against free atoms": {"r²SCAN+rVV10": 4.6, "RPBE": 3.82, "PBEsol": 4.84}}, "agreement_on_the_sign": {"binding per atom, against lone adatoms": "too close to tell, as a value is within 0.04 eV of zero"}, "forms_not_found": {"heaped": "Of the heaped structures that r²SCAN+rVV10 followed, 2 became flat."}, "structures_in_r²SCAN+rVV10": {"surface_cell_ang": [[10.07, 0.0], [-5.04, 8.72]], "flat": {"shape": "a line", "raised_atoms": 0, "distances_between_neighbours_ang": [3.27], "each_atom's_nearest_in_the_slab_ang": ["W 2.72, W 2.76, W 2.92", "W 2.72, W 2.76, W 2.92"], "heights_over_the_clean_slab's_highest_atom_but_H_ang": [2.21, 2.21], "largest_move_of_a_slab_atom_but_H_ang": 0.11, "bader_charge_e": -0.6, "atoms'_Hirshfeld_moments_muB": [0.0, 0.0], "moment_of_the_cell_muB": 0.0, "work_function_eV": 5.1, "binding_within_the_cluster_lifted_off_and_frozen_eV": 1.35, "binding_of_that_frozen_cluster_to_the_slab_eV": 7.85, "distance_to_its_periodic_image_ang": 7.4, "atoms_from_its_middle_ang": ["Sb 0.00 -1.63 0.00", "Sb 0.00 1.63 0.00"], "nearest_slab_atoms_ang": ["W -1.62 -1.44 -2.18", "W -1.62 1.44 -2.18", "W 1.06 2.96 -2.18", "W 1.06 -2.95 -2.18", "W 1.05 0.00 -2.18"]}}, "lone_adatom": {"binding_against_the_free_atom_eV": {"r²SCAN+rVV10": 4.64, "RPBE": 3.85, "PBEsol": 4.81}, "in_r²SCAN+rVV10": {"each_atom's_nearest_in_the_slab_ang": ["W 2.68, W 2.68"], "heights_over_the_clean_slab's_highest_atom_but_H_ang": [2.21], "largest_move_of_a_slab_atom_but_H_ang": 0.1, "bader_charge_e": -0.34, "atoms'_Hirshfeld_moments_muB": [0.0], "moment_of_the_cell_muB": 0.0, "work_function_eV": 5.03}}, "free_atom's_unpaired_electrons": {"r²SCAN+rVV10": 3.0, "RPBE": 3.0, "PBEsol": 3.0}, "clean_slab_in_r²SCAN+rVV10": {"work_function_eV": 5.18}, "run_times": ["relaxations with a learned potential, and not DFT, 5 runs (85 to 86 atoms): 1 to 8 s each on one shared H100.", "search for a cluster's structures on the learned potential PET-MAD-S v1.6.0, 2 runs (85 to 86 atoms): 86 to 336 s each on 8 vCPUs (Intel Xeon).", "search for a cluster's structures on the learned potential PET-OMat-S v1.0.0, 2 runs (85 to 86 atoms): 65 to 174 s each on 8 vCPUs (Intel Xeon).", "r²SCAN+rVV10 points of a first look at a cluster, in the DFT code, 4 runs (85 to 86 atoms): 10 to 17 s each on one H100.", "r²SCAN+rVV10 points of a first look at a cluster (first steps chosen on PET-MAD-S v1.6.0, corrected to them), in the DFT code, 3 runs (85 to 86 atoms): 18 to 35 s each on one H100.", "r²SCAN+rVV10 points of a first look at a cluster (first steps chosen on PET-OMat-S v1.0.0, corrected to them), in the DFT code, 8 runs (85 to 86 atoms): 15 to 20 s each on one H100.", "r²SCAN+rVV10 points that relax a cluster (first steps chosen on PET-OMat-S v1.0.0, corrected to them), in the DFT code, 2 runs (86 atoms): 23 to 36 s each on one H100.", "r²SCAN+rVV10 points that relax a cluster, with the search for lower states (first steps chosen on PET-MAD-S v1.6.0, corrected to them), in the DFT code, 2 runs (85 to 86 atoms): 35 to 49 s each on one H100.", "r²SCAN+rVV10 points that relax a cluster, with the search for lower states, in the DFT code, 2 runs (85 to 86 atoms): 30 to 38 s each on one H100.", "RPBE points that relax a cluster, with the search for lower states (first steps chosen on PET-MAD-S v1.6.0, corrected to them), in the DFT code (86 atoms): 28 s on one H100.", "PBEsol points that relax a cluster, with the search for lower states (first steps chosen on PET-MAD-S v1.6.0, corrected to them), in the DFT code (86 atoms): 25 s on one H100.", "r²SCAN+rVV10 single points of a cluster lifted off its slab, with the search for lower states, in the DFT code (2 atoms): 9 s on one H100.", "r²SCAN+rVV10 relaxation of a clean slab (84 atoms): 321 s on 16 vCPUs (AMD EPYC).", "test of whether clusters break a slab's bonds, on the learned potential PET-MAD-S v1.6.0 (88 atoms): 86 s on 4 vCPUs (Intel Xeon).", "test of whether clusters break a slab's bonds, on the learned potential PET-OMat-S v1.0.0 (88 atoms): 56 s on 4 vCPUs (Intel Xeon).", "drawing of a cluster's random starts, 8 runs (85 to 88 atoms): 2 to 4 s each on 4 vCPUs (AMD EPYC, Intel Xeon).", "RPBE relaxation of a clean slab, 2 runs (84 atoms): 19 to 276 s each on 16 vCPUs (AMD EPYC).", "RPBE points that relax a cluster, with the search for lower states, in the DFT code (85 atoms): 21 s on one H100.", "PBEsol relaxation of a clean slab, 2 runs (84 atoms): 14 to 209 s each on 16 vCPUs (AMD EPYC).", "PBEsol points that relax a cluster, with the search for lower states, in the DFT code (85 atoms): 21 s on one H100.", "r²SCAN+rVV10 single point of a clean slab, with the search for lower states, in the DFT code (84 atoms): 375 s on 16 vCPUs (AMD EPYC).", "r²SCAN+rVV10 states of a free atom in the DFT code (1 atoms): 40 s on 8 vCPUs (AMD EPYC).", "RPBE single point of a clean slab, with the search for lower states, in the DFT code (84 atoms): 190 s on 16 vCPUs (AMD EPYC).", "RPBE states of a free atom in the DFT code (1 atoms): 14 s on 8 vCPUs (AMD EPYC).", "PBEsol single point of a clean slab, with the search for lower states, in the DFT code (84 atoms): 194 s on 16 vCPUs (AMD EPYC).", "PBEsol states of a free atom in the DFT code (1 atoms): 12 s on 8 vCPUs (AMD EPYC)."]}